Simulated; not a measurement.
{"formula": "Zr3Mn3Ge2Si", "space_group": "P-62m", "property": "magnetic ordering temperature, exchange couplings and magnons", "method": {"name": "r²SCAN linear response, with a classical Monte Carlo", "program": "The DFT code and UppASD 6.0.2"}, "notes": ["The spins are turned slightly, with all the electrons free to relax, and the energy is mapped on E = −Σ J e·e over pairs of unit vectors, so a positive J favours parallel spins.", "The Curie–Weiss temperature is much rougher than an ordering temperature, and can have the wrong sign where couplings compete.", "A coupling's neighbours are the number of such pairs that an atom of its first site has, on average.", "The remaining notes are on the crystal's structure and ground state.", "r²SCAN can give a metal moments that are too large, or that the real one lacks, and can choose the wrong order.", "r²SCAN's large moments on Mn made several metals' volumes over 5% too large in our tests."], "caution": "Some of these results are doubtful; see the notes after them.", "values": {"curie_temperature_K": 553, "mean_field_temperature_K": 792, "curie_weiss_temperature_K": 792, "model_keeps_the_order": true, "magnon_bandwidth_meV": 287, "spin_wave_stiffness_meV_Å2": 628, "exchange_stiffness_pJ_per_m": 14, "mean_spins_with_what_they_induce_μB": {"Mn": 2.72}, "chief_couplings": [{"pair": "Mn–Mn", "distance_Å": 2.79, "neighbours": 2, "J_meV": 9.3}, {"pair": "Mn–Mn", "distance_Å": 3.81, "neighbours": 2, "J_meV": 62.7}, {"pair": "Mn–Mn", "distance_Å": 4.57, "neighbours": 4, "J_meV": 6.0}, {"pair": "Mn–Mn", "distance_Å": 4.72, "neighbours": 4, "J_meV": -11.2}, {"pair": "Mn–Mn", "distance_Å": 5.95, "neighbours": 8, "J_meV": 7.6}, {"pair": "Mn–Mn", "distance_Å": 6.77, "neighbours": 2, "J_meV": -5.4}, {"pair": "Mn–Mn", "distance_Å": 6.77, "neighbours": 4, "J_meV": 1.1}, {"pair": "Mn–Mn", "distance_Å": 7.76, "neighbours": 8, "J_meV": 2.6}, {"pair": "Mn–Mn", "distance_Å": 7.76, "neighbours": 4, "J_meV": -1.1}]}, "structure": {"cell": {"a": 6.766, "c": 3.806}, "sites": [["Zr", "3f", 0.4107, 0, 0], ["Mn", "3g", 0.762, 0, 0.5], ["Ge", "2d", "1/3", "2/3", 0.5], ["Si", "1a", 0, 0, 0]], "relaxed_in": "r²SCAN", "starting_structure": "a guess, made by putting other elements into another crystal's structure, and relaxing or resizing it with learned potentials"}, "ground_state": {"method": "r²SCAN", "program": "dft", "energy_above_hull_meV_per_atom": 0, "magnetic_order": "ferromagnetic"}, "notes_on_the_results": {"notes": ["In this calculation it is a metal. The moment on Zr (0.49 μB) counts as induced, and not as a spin. Induced moments are by Hirshfeld's partitioning.", "All of one atom's couplings add up to: Mn +205 meV. The model fades them out between 12 and 24 Å, and each sum is of the faded ones, though the chief couplings are given whole.", "In the model this order is stable against every small turn, so no spiral, canting or other order lies lower.", "Couplings that oppose this order cancel 32% of those that favour it. The Monte Carlo's figure is sensitive to errors in that share.", "The magnons are from linear spin-wave theory without anisotropy. Their stiffness is the geometric mean of three principal values that run from 560 to 790 meV Å². The higher magnons would be broadened by the electrons' spin flips.", "The response is on a k-mesh of 832 points, with a smearing of 0.1 eV.", "A metal's distant couplings converge slowly. In our test on 142 metals of up to 16 atoms, by the force theorem, a k-mesh 1.5 times as fine, with the couplings faded out by 36 Å, changed the mean-field temperature by a median 1%. It changed those stiffnesses and magnon speeds that we would give as values by a median 3%, and one in ten by over 14%, and it reversed the order's stability against small turns in 9 of the metals."]}, "run_times": {"this_property": ["r²SCAN single point (9 atoms, 112 k-points, spin-polarised, light settings): 9 s on 4 vCPUs (AMD EPYC).", "r²SCAN single point with exchange couplings (9 atoms, 832 k-points, spin-polarised): 6.8 min on 16 vCPUs (Intel Xeon).", "UppASD, classical Heisenberg Monte Carlo temperature scan with the model's ground state and spin waves (3 spins and 1,761 couplings per cell, supercells of some thousands of spins): 3.5 min on 4 vCPUs (AMD EPYC).", "Together these used 2.1 vCPU-hours."]}}